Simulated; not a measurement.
{"formula": "Na4CaGe2Se6", "space_group": "C2", "property": "band gap", "method": {"name": "HSE06, without phonons or spin–orbit coupling, but for the values that name the coupling", "program": "dft", "known_error": "In our tests on 150 semiconductors to which it gave 1 to 4 eV, HSE06 missed the measured gap by 0.3 eV on average, and was up to about 1 eV too narrow in ionic ones."}, "notes": ["HSE06's band edges were sought on its k-mesh, at points where the ground state's bands lie at or near their edges, and where its own levels pointed to a narrower gap. So a place that symmetry doesn't fix is usually taken from those bands, and is only rough.", "Coordinates of k are in the reciprocal axes of the conventional cell."], "values": {"band_gap_eV": 2.82, "gap_type": "direct", "valence_top_at": "near k = (0.21, 0, 0.35)", "conduction_bottom_at": "near k = (0.21, 0, 0.35)", "least_direct_gap_eV": 2.82, "band_gap_with_spin_orbit_eV": 2.79}, "structure": {"cell": {"a": 7.855, "b": 12.188, "c": 7.057, "beta": 107.03}, "sites": [["Na", "2a", 0, 0, 0], ["Na", "2a", 0, 0.3086, 0], ["Na", "2a", 0, 0.6644, 0], ["Na", "2b", 0, 0.8403, 0.5], ["Ca", "2b", 0, 0.482, 0.5], ["Ge", "4c", 0.161, 0.1582, 0.5586], ["Se", "4c", 0.2401, 0.6554, 0.7261], ["Se", "4c", 0.2413, 0.5004, 0.2453], ["Se", "4c", 0.245, 0.3198, 0.75]], "relaxed_in": "r²SCAN+rVV10", "starting_structure": "a guess, made by putting other elements into another crystal's structure, and relaxing or resizing it with learned potentials"}, "ground_state": {"method": "r²SCAN+rVV10", "program": "dft", "energy_above_hull_meV_per_atom": 0, "band_gap_eV": 2.3, "magnetic_order": "none"}, "notes_on_the_results": {"notes": ["The gap with spin–orbit coupling is HSE06's, less the 0.03 eV that the coupling takes from the gap in r²SCAN on this structure."]}, "run_times": {"this_property": ["HSE06 single point with band energies (13 atoms, 30 k-points, bands at 7 k-points): 37 s on 16 vCPUs (Intel Xeon).", "r²SCAN single point (13 atoms, 30 k-points): 20 s on 4 vCPUs (Intel Xeon).", "r²SCAN single point (13 atoms, 150 k-points): 10 s on 16 vCPUs (AMD EPYC).", "r²SCAN single point with band energies (13 atoms, 30 k-points, bands at 77 k-points): 13 s on 16 vCPUs (AMD EPYC).", "r²SCAN single point with band energies, 2 runs (13 atoms, 30 k-points): 27 s (bands at 10 k-points) and 29 s (bands at 18 k-points) on 4 vCPUs (Intel Xeon).", "r²SCAN+SOC single point with band energies (13 atoms, 30 k-points, with a search for the band edges over many further k-points): 2.7 min on 16 vCPUs (Intel Xeon).", "Together these used 64 vCPU-minutes.", "Of these, the runs added for a study of the band edges with spin–orbit coupling (methods run: r²SCAN, r²SCAN+SOC) used 54 vCPU-minutes.", "A calculation may also rest on runs that weren't added for it."]}}